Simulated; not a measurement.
{"film": "amorphous In–Ga–Zn oxide (In:Ga:Zn = 4:2:3)", "defect": "an oxygen vacancy", "series": "Oxygen vacancies in amorphous In–Ga–Zn oxide (In:Ga:Zn = 4:2:3), from site to site", "method": "Plane-wave PAW DFT in our DFT code, at the one k-point (¼, ¼, ¼) and at the film's own fixed lattice. r²SCAN found the structures, with the middle of a smooth cutoff at 330 eV in the searches and then at 540 eV. HSE06, DD-PBE0 and HISS are single points at those structures, at 510 eV. DD-PBE0 has 1/ε∞ = 0.267 of exact exchange, by the film's calculated ε∞, and HISS is a double range-separated hybrid. An even number of electrons was relaxed without spin, and then tested for a lower magnetic state in r²SCAN, but in the hybrids only at saddles with a narrow gap. \"HSE06, relaxed\" is no single point, but has each structure converged again in HSE06. At each charge DFT relaxed starting structures about the site, and for a full shell that stayed there a learned potential proposed more. The lowest form at the site was taken, which needn't be the lowest in the cell. Where hops were searched, it then settled, step by step, into any lower minimum that it reaches with its electrons kept, either over less than 0.2 eV or, if that minimum is no hop away, by a way no higher than its lowest hop. Values are for the settled form unless they say otherwise. A vacancy lies at that O site of the perfect film which is left over when all O are matched to those by the least movement, so it can move while trapped electrons stay on some of the same metals. An ionised one often settles at another site, and its main level then includes that move. Annealing, which wasn't done, would let an ionised one find lower sites and the glass close up further about it, and so raise its levels. A hop moves an O or H by over 1.5 Å to another site, or changes what an H is bonded to. It keeps any trapped electrons at every minimum and saddle on its way, and in r²SCAN has a barrier back of at least 0.15 eV. Its barrier is r²SCAN's highest saddle over the start, with no zero-point energy or correction for images. Where it has several, those within 0.1 eV of that one were tested too, and some lower ones, as where its prefactor is large. Its rate adds the waiting time over any of them that lengthens the wait by a quarter or more in some method. An untested one may still be the slowest. A rate is along that one way, and counts no time in any minimum but the start. A hop's end may fall further. A single hop may be undone, so these aren't the activation energies of diffusion. Climbing-image nudged elastic bands (NEBs) ran towards the likeliest neighbouring minima. A saddle was sought at each hump, and any that converged was relaxed down both sides, until saddles, or NEBs with no hump, joined the two ends, or a few rounds had run. The lowest hops found are given, with each sort of end in turn. Rates are from harmonic transition-state theory with quantum modes and no thermal expansion, times Skodje and Truhlar's tunnelling factor for a parabolic barrier. A prefactor is one saddle's rate divided by exp(−barrier/kT), so it includes the zero-point energy, which the barrier leaves out. Every method's rate has r²SCAN's prefactor, in which any other mode within 15 cm⁻¹ of zero counts as 15. The modes are the whole cell's, at the lower cutoff. Structures and charges are r²SCAN's. In, Ga and Zn count as bonded to O within 2.65, 2.35 and 2.5 Å, and to H within 2.45, 2.2 and 2.25. A bond to O is broken or made if it passes that by 0.15 Å on both sides. Coordinates are in Å from the O, the vacant site, the H or the middle of two H.", "film's_making": "The film is modelled by 6 cubic, periodic and stoichiometric cells of 168 atoms, with no surface and no hydrogen of their own. A learned potential cooled each from a melt, at 10 K/ps from 1,900 to 700 K, at no pressure. 2 more of this film's cells were dropped for beginning to crystallise. r²SCAN relaxed the cells to zero pressure, though a cube keeps a shear stress of about 1 GPa, and aged them: it put a vacancy (neutral, and +2) or a proton at each O, or a hydride beside each metal atom, relaxed, undid that and relaxed again, and kept any form that was over 0.04 eV lower with no O–O or metal–metal bond. A wider search can still find lower ones. A sputtered or ALD film isn't made so, and its structure may differ.", "known_errors": "At 34 sites r²SCAN's search was repeated with twice the effort and another seed. Of their 50 lowest barriers, 37 stayed within 0.05 eV. The rest moved by a median of 24%, and three several-fold, mostly as the defect began in another form. At the full cutoff and with opposite finite differences, 12 hops' r²SCAN prefactors moved by 0.08 of a decade (root mean square; 20%), but the harmonic approximation itself wasn't tested. Converged again in cells eight times as large, in r²SCAN at the lower cutoff, 61 barriers moved by 0.10 eV (root mean square; 12% of their mean), and most where the defect rearranges the film widely. Nine more had saddles whose filled level lay over r²SCAN's conduction edge or within 0.3 eV of it, and at least four of those ionised. Even with their electrons kept at the defect, the nine fell by 25% on average (17% in HSE06 at those structures), and two by over 75%. At the same structures, 31 r²SCAN barriers differed in VASP by 0.05 eV (root mean square; 6%). Against the RPA at the same structures, 36 barriers of defects with H were on average 12% lower in r²SCAN, and 7 to 8% in HSE06 and DD-PBE0, while HISS's scattered by 12%. For 24 of bare vacancies, the root mean square difference was 5% in HSE06 and DD-PBE0, 10% in r²SCAN and 14% in HISS. ", "lab_check": "We found no measured barrier or rate that is known to be this defect's, so these values are unchecked. Models of films' anneals and transistors' drift that were built on like calculations have missed their tests against measurements.", "cell": {"atoms": "In32 Ga16 Zn24 O96", "side_Å": 12.91, "film's_density_g/cm³": 6.04}, "site": "cell 5, site 95 (In2Zn2), an O that was chosen at random, apart from its cell's others", "charges": [{"charge": "+2", "start": {"vacant_O_site_in_the_perfect_film,_which_isn't_the_chosen_one": {"its_metals_(and_how_many_O_each_has)": "Ga at 1.81 Å (4 O), Zn at 1.92 Å (4 O), Zn at 1.94 Å (5 O)", "Bader_charge_e": -1.28, "electron's_potential_energy_over_the_mean_at_O_eV": 0.52}}, "search": "13 relaxations at neighbouring places, 20 NEBs and 22 saddles", "hops": [{"hop": "the vacancy moves", "saddles_on_the_way": 1, "film's_change": {"furthest_move": "O by 1.91 Å", "move_over_0.5_Å": "2 O and 1 Zn", "bonds_broken": "1 In–O and 1 Zn–O", "bonds_made": "1 Zn–O"}, "saddle": {"its_unstable_mode_moves_most": "O", "moving_O's_metals": "Ga at 1.77 Å (4 O), Zn at 1.86 Å (4 O)", "atoms_within_3.5_Å_of_the_moving_O_xyz": "O 0.00 0.00 0.00; Ga -0.31 -1.22 -1.23; Zn -0.70 0.89 1.48; Zn 1.57 -1.42 1.67; O 0.29 -0.12 2.83; O 1.18 -2.14 -1.75; O -0.85 -0.48 -2.87; O -1.73 -2.41 -0.73; O -2.36 -0.06 2.01; O 2.39 0.58 -1.99; O 0.77 3.00 -1.05; O 0.73 -3.05 1.20; O -0.58 2.79 1.84; Zn 1.12 1.92 -2.64", "imaginary_wavenumber_cm⁻¹": 143}, "end": {"metals_about_the_emptied_site": "In3Zn"}, "end_over_the_start_eV": {"r²SCAN": 0.75, "HSE06": 0.77, "DD-PBE0": 0.78, "HISS": 0.85, "HSE06, relaxed": 0.76}, "barrier_eV": {"r²SCAN": 1.07, "HSE06": 1.08, "DD-PBE0": 1.09, "HISS": 1.14, "HSE06, relaxed": 1.07}, "barrier's_range_across_methods": {"eV": 0.06, "percent_of_their_mean": 6}, "zero-point_change_eV": -0.02, "rates": {"100 °C": {"prefactor_THz": 23.0, "log10_of_the_rate_per_second": {"r²SCAN": -1.1, "HSE06": -1.2, "DD-PBE0": -1.3, "HISS": -2.0, "HSE06, relaxed": -1.1}, "range_in_decades": 0.9}, "250 °C": {"prefactor_THz": 23.0, "log10_of_the_rate_per_second": {"r²SCAN": 3.0, "HSE06": 3.0, "DD-PBE0": 2.9, "HISS": 2.4, "HSE06, relaxed": 3.0}, "range_in_decades": 0.6}, "400 °C": {"prefactor_THz": 23.0, "log10_of_the_rate_per_second": {"r²SCAN": 5.3, "HSE06": 5.3, "DD-PBE0": 5.2, "HISS": 4.9, "HSE06, relaxed": 5.3}, "range_in_decades": 0.5}}}, {"hop": "the vacancy moves", "saddles_on_the_way": 1, "film's_change": {"furthest_move": "O by 2.33 Å", "move_over_0.5_Å": "3 O and 1 Zn", "bonds_broken": "1 In–O, 2 Ga–O and 1 Zn–O", "bonds_made": "2 In–O and 1 Ga–O"}, "saddle": {"its_unstable_mode_moves_most": "O", "moving_O's_metals": "Zn at 1.92 Å (4 O), Zn at 1.92 Å (4 O), Ga at 2.09 Å (5 O), In at 2.48 Å (5 O)", "atoms_within_3.5_Å_of_the_moving_O_xyz": "O 0.00 0.00 0.00; Zn -0.83 1.72 0.20; Zn 1.63 -0.92 0.45; Ga -0.47 -0.19 -2.03; In -1.16 -0.63 2.10; O -1.68 1.33 -1.62; O -2.38 0.81 1.06; O 0.88 -2.70 0.15; O 1.09 -1.09 -2.51; O -1.78 -1.58 -1.82; O 2.27 -0.37 2.16; In -1.00 -3.10 -0.52; O -1.83 -2.49 1.39; In -3.36 0.18 -0.71", "imaginary_wavenumber_cm⁻¹": 69}, "end": {"metals_about_the_emptied_site": "GaZn2"}, "end_over_the_start_eV": {"r²SCAN": 0.77, "HSE06": 0.82, "DD-PBE0": 0.83, "HISS": 0.88, "HSE06, relaxed": 0.82}, "barrier_eV": {"r²SCAN": 1.15, "HSE06": 1.28, "DD-PBE0": 1.31, "HISS": 1.52, "HSE06, relaxed": 1.28}, "barrier's_range_across_methods": {"eV": 0.37, "percent_of_their_mean": 28}, "zero-point_change_eV": -0.05, "rates": {"100 °C": {"prefactor_THz": 14.0, "log10_of_the_rate_per_second": {"r²SCAN": -2.4, "HSE06": -4.2, "DD-PBE0": -4.5, "HISS": -7.4, "HSE06, relaxed": -4.1}, "range_in_decades": 5.0}, "250 °C": {"prefactor_THz": 11.0, "log10_of_the_rate_per_second": {"r²SCAN": 1.9, "HSE06": 0.7, "DD-PBE0": 0.4, "HISS": -1.6, "HSE06, relaxed": 0.7}, "range_in_decades": 3.5}, "400 °C": {"prefactor_THz": 9.8, "log10_of_the_rate_per_second": {"r²SCAN": 4.4, "HSE06": 3.4, "DD-PBE0": 3.2, "HISS": 1.6, "HSE06, relaxed": 3.4}, "range_in_decades": 2.8}}}, {"hop": "the vacancy moves", "saddles_on_the_way": 2, "film's_change": {"furthest_move": "O by 2.43 Å", "move_over_0.5_Å": "3 O, 2 Ga and 1 In", "bonds_broken": "1 In–O, 1 Ga–O and 1 Zn–O", "bonds_made": "1 In–O, 1 Ga–O and 2 Zn–O"}, "saddle": {"its_unstable_mode_moves_most": "O", "moving_O's_metals": "Ga at 1.74 Å (4 O), Zn at 1.91 Å (5 O)", "atoms_within_3.5_Å_of_the_moving_O_xyz": "O 0.00 0.00 0.00; Ga -1.47 -0.02 -0.93; Zn 0.66 -0.69 1.65; Zn -1.77 1.71 1.51; O 2.34 -1.57 0.64; O -0.13 -2.50 1.51; O 1.49 1.58 -2.03; O -2.62 1.42 -0.33; O -0.72 0.78 2.83; O -2.66 -1.51 -0.64; In 1.02 -3.04 -0.14; O -1.79 0.37 -2.72", "imaginary_wavenumber_cm⁻¹": 121}, "end": {"metals_about_the_emptied_site": "InGa2"}, "end_over_the_start_eV": {"r²SCAN": 1.02, "HSE06": 1.07, "DD-PBE0": 1.07, "HISS": 1.14, "HSE06, relaxed": 1.07}, "barrier_eV": {"r²SCAN": 1.41, "HSE06": 1.47, "DD-PBE0": 1.48, "HISS": 1.57, "HSE06, relaxed": 1.47}, "barrier's_range_across_methods": {"eV": 0.16, "percent_of_their_mean": 11}, "zero-point_change_eV": -0.04, "rates": {"100 °C": {"prefactor_THz": 39.0, "log10_of_the_rate_per_second": {"r²SCAN": -5.5, "HSE06": -6.2, "DD-PBE0": -6.3, "HISS": -7.6, "HSE06, relaxed": -6.3}, "range_in_decades": 2.1}, "250 °C": {"prefactor_THz": 36.0, "log10_of_the_rate_per_second": {"r²SCAN": 0.0, "HSE06": -0.6, "DD-PBE0": -0.7, "HISS": -1.6, "HSE06, relaxed": -0.6}, "range_in_decades": 1.5}, "400 °C": {"prefactor_THz": 35.0, "log10_of_the_rate_per_second": {"r²SCAN": 3.0, "HSE06": 2.6, "DD-PBE0": 2.5, "HISS": 1.8, "HSE06, relaxed": 2.5}, "range_in_decades": 1.2}}}]}, {"charge": "0", "start": {"vacant_O_site_in_the_perfect_film": {"its_metals_(and_how_many_O_each_has)": "Zn at 1.92 Å (4 O), Zn at 2.01 Å (5 O), In at 2.18 Å (6 O), In at 2.27 Å (6 O)", "Bader_charge_e": -1.27, "electron's_potential_energy_over_the_mean_at_O_eV": -0.09}, "trapped_electrons": {"of_the_highest_filled_level": "Zn with 3 O has 17% (and gains 0.41 e), In with 3 O has 16% (and gains 0.58 e), Zn with 4 O has 6% (and gains 0.14 e)", "closest_of_those_metals": "Zn–In at 2.80 Å, against 3.24 in the perfect film"}}, "search": "15 relaxations at neighbouring places, 11 NEBs and 20 saddles", "ionising": "It can give electrons to the conduction band. In r²SCAN the lowest such way found has its top 0.21 eV over the start. That is only an upper bound, and has no rate, since the band lies well over its true edge at this k-point.", "hops": "None with a converged saddle and its electrons trapped all the way was found within about 3.5 eV, which doesn't show that there is none."}], "note_on_the_runs": "A run of rough relaxations has up to four, with the time of all and the steps of the longest.", "run_times": ["rough r²SCAN relaxations of a search, in our DFT code, 8 runs (167 atoms): 116 to 387 s each on 8 vCPUs (AMD EPYC).", "rough r²SCAN bands, with their saddles and descents, in our DFT code, 31 runs (167 atoms): 176 to 1,689 s each on 8 vCPUs (AMD EPYC, Intel Xeon).", "r²SCAN saddle search and single point, in our DFT code, 4 runs (167 atoms): 273 to 358 s each on 8 vCPUs (AMD EPYC).", "single points in HSE06, DD-PBE0, HISS, with the search for lower states, in our DFT code, 6 runs (167 atoms): 39 to 50 s each on one H200.", "HSE06 saddle search and single point, in our DFT code, 3 runs (167 atoms): 27 to 41 s each on one H200.", "r²SCAN relaxation and single point, in our DFT code, 3 runs (167 atoms): 233 to 238 s each on 8 vCPUs (AMD EPYC).", "HSE06 relaxation and single point, in our DFT code, 3 runs (167 atoms): 20 to 26 s each on one H200.", "the whole cell's rough r²SCAN force constants, by finite differences, in our DFT code, 4 runs (167 atoms): 169 to 209 s each on one H200."]}